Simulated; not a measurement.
{"material": "Fddd TiSi₂(001) on R-3m KDyS₂(0001)", "family": "metals on semiconductors and insulators", "design": {"substrate": "KDyS2", "film": "TiSi2", "fit": 1}, "method": "One abrupt interface between two stoichiometric slabs in vacuum, at 0 K, with the film strained to the substrate. Indices are on the axes of each space group's standard setting. Each crystal was relaxed beforehand in r²SCAN+rVV10 in VASP. The learned potential PET-MAD ranked its faces and endings, and with D3 chose the arrangement, and but for magnetic metals and some other magnets set the film's thinning and inner displacements and each slab's far face, which DFT holds as they are. r²SCAN+rVV10 in our DFT code (PAW, 480 eV, dipole correction) relaxed up to 6 Å on each side of the interface, and the same atoms of each slab alone, for up to three pairs of endings. The values are those of the pair with the highest work of separation less the cost of its two cuts, which is the potential's less what the bare slabs gain in DFT. Band edges are those of the unstrained bulk crystals in HSE06, plus any spin–orbit shift from r²SCAN in VASP, lined up by the atoms' potentials in each slab's middle, and followed to the interface along any field there.", "check_against_measurements": {"summary": "The barriers were compared with published measurements on 249 pairs, whatever face was measured and with a pair's two barriers related by its measured gap, and were 0.45 eV off for electrons and 0.53 for holes (root mean square), with the largest misses on wide gaps. Their differences between two substrates under one metal beat predicting none, though for electrons only narrowly without the gaps of over 5 eV, but those between two metals on one substrate didn't: they were 0.44 eV off against 0.38, though 70% of those measured at 0.2 eV or more had the right sign. The works were compared with those of 62 pairs, mostly from liquid drops on ceramics or glass and then raised by 28% (the median by which the solid metals' calculated surface energies exceed their liquids' measured surface tensions), and were 0.76 J/m² too high on average, most of all on nitrides, SiC and diamond, and their differences were worse than predicting none (1.04 against 0.54 J/m²). The dipole is unchecked. Where two metals' barriers were calculated to differ by 0.65 eV or more, the measured difference was typically a third of that, so a ranking of metals is the calculation's, and may not hold in real contacts. The 25 electron barriers that were calculated at 0.6 eV or less, with 1.5 eV or more for holes, were 0.5 eV too low on average. About a fifth of the library was added after this comparison: most of its magnets, ordered alloys and semimetals, every crystal of over 24 atoms, and those with Pr, Nd or a noble gas. Eleven electron barriers with those metals, seven of them Cr's, were then 0.77 eV off, or 0.43 without Cr on BN, which was 2.2 eV too low. Three more were stopped unfinished.", "properties": {"electron barrier": {"bar": "missed, with an error in a change of substrate of 0.63 eV, against a bar of 0.40 and 1.31 for predicting no change", "least_change_taken_as_resolved": "0.65 eV"}, "hole barrier": {"bar": "missed, with an error in a change of substrate of 0.80 eV, against a bar of 0.40 and 1.71 for predicting no change", "least_change_taken_as_resolved": "0.8 eV"}}, "failed": {"a barrier's change between two metals on one substrate": "an error of 0.44 eV, against a bar of 0.40 and 0.38 for predicting no change", "work of separation": "an error in a change of 1.04 J/m², against a bar of 0.45 and 0.54 for predicting no change"}}, "known_limit": "Against measurements of liquid metals on crystals with a gap, this method's works of separation did worse than predicting no change. They are those of ideal, clean faces, and can be many times the measured ones, above all on diamond, SiC and nitrides. Where our DFT code holds a lanthanide's 4f shell in the core, it uses pslibrary's PAW files with an added f projector. That projector was set by agreement with VASP, so a repeat in VASP isn't wholly independent.", "warnings": ["The 4f electrons of Dy are held in the core, as for a trivalent atom, by pslibrary's PAW files with an added f projector that was set by agreement with VASP.", "Nothing tests how far the two crystals would react in time, or whether this interface could be grown. Other faces, endings or oxygen contents can give very different values."], "caution": "Some of these results are doubtful; see the notes after them.", "substrate": {"formula": "KDyS2", "space_group": "R-3m", "lattice_lengths_A": [4.018, 4.018, 21.822], "face": "(0001)", "cells_in_the_ending": 2, "outer_planes_before_relaxing": "K, S₂ at 2.2 Å", "on_the_relaxed_bare_face": "each element's outermost atom lies at a depth of 0.0 Å for K, 1.8 Å for S and 3.3 Å for Dy", "hse06_gap_eV": 3.16, "r2scan_rvv10_gap_without_spin_orbit_coupling_eV": 2.63, "spin_orbit_coupling_included": true, "bare_ionisation_energy_eV": 2.36, "bare_electron_affinity_eV": -0.8}, "film": {"formula": "TiSi2", "space_group": "Fddd", "lattice_lengths_A": [4.777, 8.226, 8.508], "face": "(001)", "cells_in_the_ending": 1, "outer_planes_before_relaxing": "TiSi₂, TiSi₂ at 2.1 Å", "on_the_relaxed_bare_face": "each element's outermost atom lies at a depth of 0.0 Å for Ti and 0.1 Å for Si", "note": "The lattice lengths are the unstrained crystal's, and the bare levels the strained film's.", "bare_work_function_eV": 3.8}, "fit": "3 cells of TiSi₂(001) on 4 of KDyS₂(0001), with [310] along [1-210], in 55.9 Å² and 102 atoms; the film is strained by −2.3% and −2.9% in the plane and +1.4% along its normal", "values": {"electron_barrier_eV": 2.87, "hole_barrier_eV": 0.29, "work_of_separation_J_per_m2": 0.27, "shortest_distance_across_A": 3.55, "interface_dipole_eV": 1.73}, "standard_errors": {"electron_barrier_eV": 0.2, "hole_barrier_eV": 0.2, "interface_dipole_eV": 0.2}, "definitions": {"electron_barrier_eV": "The substrate's conduction edge less the Fermi level.", "hole_barrier_eV": "The Fermi level less the substrate's valence edge.", "work_of_separation_J_per_m2": "The energy to part the interface into two relaxed slabs, with the film still strained.", "shortest_distance_across_A": "The shortest distance between an atom of the substrate and one of the film.", "interface_dipole_eV": "How far joining raises the film's levels against the substrate's, from where a common vacuum level puts them.", "standard_errors": "Rough allowances for tied endings, a field in a slab, charge in r²SCAN's bands or a semimetal's gap on the k-mesh. They aren't statistical, and leave out the method's own error."}, "search": ["the learned potential PET-MAD, with D3's dispersion, relaxed 30 placings, and has a work of separation of 0.41 J/m² for this one", "KDyS₂(0001) is made neutral by a partly filled outer plane, and ends, before relaxing and in 2 cells of its face, in K, S₂ at 2.2 Å", "TiSi₂ ends, before relaxing and in one cell of its face, in TiSi₂, TiSi₂ at 2.1 Å", "the potential has no spin, and was given Y in place of Dy"], "other_endings": [], "bonding": "shortest distance across 3.55 Å (Si–K, the film's atom first); contacts within 1.17 times their covalent radii and 0.7 Å of both atoms' shortest: Si–K 3.6 per nm² at 3.55 Å, Ti–K 7.2 per nm² at 3.99–4.13 Å", "structure": {"cell_A": [[-8.037, 0.0, 0.0], [4.018, -6.96, 0.0], [0.0, 0.0, 50.4]], "symbols": "K S S Dy Dy S S K K S S Dy Dy S S K K S S Dy Dy S S K K S S Dy Dy S S K K S S Dy Dy S S K K S S Dy Dy S S K Ti Si Si Ti Si Si Ti Si Si Ti Si Si Ti Si Si Ti Si Si Ti Si Si Ti Si Si Ti Si Si Ti Si Si Ti Si Si Ti Si Si Ti Si Si Ti Si Si Ti Si Si Ti Si Si Ti Si Si Ti Si Si", "substrate_atoms": 48, "positions_from_the_learned_potential_A": [[-2.04, -3.5, 7.54], [-4.01, -4.64, 9.42], [-2.02, -1.16, 9.38], [0.01, -2.31, 10.86], [-4.04, -2.33, 10.91], [-1.99, -3.47, 12.38], [-0.02, -0.01, 12.38], [-2.01, -1.16, 14.51], [-4.02, -4.64, 14.51], [-4.02, -2.32, 16.67], [-0.0, -2.32, 16.67], [-0.0, -0.0, 18.15], [-2.01, -3.48, 18.15], [-2.01, -1.16, 19.63], [-4.02, -4.64, 19.63], [0.0, -2.32, 21.79], [-4.02, -2.32, 21.79], [-2.03, -3.49, 23.85], [-4.0, -6.95, 23.86], [-4.04, -4.65, 25.42], [-1.99, -1.15, 25.37], [-0.01, -2.33, 26.82], [-4.01, -2.31, 26.86], [-1.99, -3.47, 28.8], [-4.04, -0.02, 7.54], [-6.02, -1.16, 9.42], [-0.01, -4.64, 9.38], [2.02, -5.79, 10.86], [-2.03, -5.81, 10.91], [0.01, -6.95, 12.38], [1.99, -3.49, 12.38], [0.0, -4.64, 14.51], [-6.03, -1.16, 14.51], [-2.01, -5.8, 16.67], [2.01, -5.8, 16.67], [2.01, -3.48, 18.15], [-4.02, -0.0, 18.15], [0.0, -4.64, 19.63], [-6.03, -1.16, 19.63], [2.01, -5.8, 21.79], [-2.01, -5.8, 21.79], [-4.03, -0.01, 23.85], [-6.01, -3.47, 23.86], [-6.04, -1.17, 25.42], [0.02, -4.63, 25.37], [2.0, -5.8, 26.82], [-2.0, -5.79, 26.85], [0.01, -6.95, 28.81], [-1.79, -5.64, 42.86], [-4.49, -5.58, 42.78], [-3.1, -3.38, 42.77], [-3.8, -6.8, 40.66], [-5.16, -4.5, 40.67], [-2.43, -4.46, 40.66], [-3.8, -4.48, 38.52], [-2.44, -2.12, 38.52], [2.89, -6.84, 38.52], [-1.79, -3.32, 36.39], [-3.15, -5.68, 36.41], [-4.45, -3.28, 36.39], [-1.78, -5.64, 34.28], [-4.43, -5.63, 34.26], [-3.15, -3.35, 34.25], [-3.83, -2.18, 32.1], [-5.07, -4.57, 32.15], [-2.42, -4.48, 32.11], [-1.79, -1.0, 42.86], [-4.49, -0.94, 42.78], [0.91, -5.7, 42.77], [-3.8, -2.16, 40.66], [-1.15, -6.82, 40.67], [1.59, -6.78, 40.66], [0.22, -6.8, 38.52], [1.58, -4.44, 38.52], [-5.15, -2.2, 38.52], [2.23, -5.64, 36.39], [-3.15, -1.04, 36.39], [-0.42, -5.6, 36.4], [-1.79, -1.0, 34.26], [-4.44, -0.97, 34.25], [0.87, -5.66, 34.25], [0.28, -4.45, 32.09], [-1.1, -6.78, 32.12], [1.52, -6.79, 32.11], [-5.81, -3.32, 42.86], [-0.47, -3.26, 42.78], [-7.12, -1.06, 42.77], [0.22, -4.48, 40.66], [-1.15, -2.18, 40.67], [-6.44, -2.14, 40.66], [0.22, -2.16, 38.52], [-2.44, -6.76, 38.52], [-1.13, -4.52, 38.52], [-5.81, -1.0, 36.39], [0.88, -3.36, 36.39], [-0.43, -0.96, 36.4], [-5.81, -3.32, 34.24], [-0.42, -3.29, 34.25], [-7.18, -1.01, 34.26], [-3.82, -6.81, 32.06], [-1.15, -2.22, 32.12], [-6.49, -2.05, 32.15]], "relaxed_positions_A": [[-2.04, -3.5, 7.54], [-4.01, -4.64, 9.42], [-2.02, -1.16, 9.38], [0.01, -2.31, 10.86], [-4.04, -2.33, 10.91], [-1.99, -3.47, 12.38], [-0.02, -0.01, 12.38], [-2.01, -1.16, 14.51], [-4.02, -4.64, 14.51], [-4.02, -2.32, 16.67], [0.0, -2.32, 16.67], [0.0, 0.0, 18.15], [-2.01, -3.48, 18.15], [-2.01, -1.16, 19.63], [-4.02, -4.64, 19.63], [0.0, -2.32, 21.79], [-4.02, -2.32, 21.79], [-2.02, -3.48, 23.92], [-4.01, -6.95, 23.92], [-4.04, -4.65, 25.43], [-1.99, -1.15, 25.4], [-0.0, -2.32, 26.87], [-4.02, -2.31, 26.89], [-1.99, -3.47, 28.76], [-4.04, -0.02, 7.54], [-6.02, -1.16, 9.42], [-0.01, -4.64, 9.38], [2.02, -5.79, 10.86], [-2.03, -5.81, 10.91], [0.01, -6.95, 12.38], [1.99, -3.49, 12.38], [0.0, -4.64, 14.51], [-6.03, -1.16, 14.51], [-2.01, -5.8, 16.67], [2.01, -5.8, 16.67], [2.01, -3.48, 18.15], [-4.02, 0.0, 18.15], [0.0, -4.64, 19.63], [-6.03, -1.16, 19.63], [2.01, -5.8, 21.79], [-2.01, -5.8, 21.79], [-4.03, -0.01, 23.92], [-6.01, -3.47, 23.92], [-6.05, -1.17, 25.43], [0.02, -4.63, 25.4], [2.0, -5.8, 26.87], [-2.01, -5.8, 26.88], [0.01, -6.94, 28.77], [-1.79, -5.64, 42.91], [-4.49, -5.59, 42.83], [-3.11, -3.38, 42.82], [-3.8, -6.8, 40.71], [-5.17, -4.5, 40.72], [-2.43, -4.46, 40.71], [-3.8, -4.48, 38.57], [-2.44, -2.12, 38.57], [2.88, -6.84, 38.57], [-1.79, -3.32, 36.43], [-3.15, -5.68, 36.44], [-4.45, -3.29, 36.43], [-1.79, -5.64, 34.29], [-4.45, -5.61, 34.26], [-3.15, -3.37, 34.27], [-3.8, -2.17, 32.09], [-5.15, -4.52, 32.12], [-2.44, -4.5, 32.13], [-1.79, -1.0, 42.91], [-4.49, -0.95, 42.83], [0.91, -5.7, 42.82], [-3.8, -2.16, 40.71], [-1.15, -6.82, 40.72], [1.59, -6.78, 40.71], [0.22, -6.8, 38.57], [1.58, -4.44, 38.57], [-5.15, -2.2, 38.57], [2.23, -5.64, 36.42], [-3.15, -1.04, 36.44], [-0.42, -5.6, 36.44], [-1.8, -1.01, 34.28], [-4.46, -0.96, 34.28], [0.88, -5.68, 34.27], [0.22, -4.48, 32.07], [-1.13, -6.78, 32.12], [1.57, -6.82, 32.11], [-5.81, -3.32, 42.91], [-0.47, -3.27, 42.83], [-7.12, -1.06, 42.82], [0.22, -4.48, 40.71], [-1.15, -2.18, 40.72], [-6.45, -2.14, 40.71], [0.22, -2.16, 38.57], [-2.44, -6.76, 38.57], [-1.14, -4.52, 38.57], [-5.81, -1.0, 36.42], [0.87, -3.36, 36.43], [-0.43, -0.97, 36.44], [-5.81, -3.32, 34.28], [-0.43, -3.28, 34.27], [-7.17, -1.04, 34.26], [-3.8, -6.81, 32.02], [-1.14, -2.15, 32.11], [-6.47, -2.13, 32.12]], "largest_force_eV_per_A": 0.042}, "notes_on_the_results": {"warnings": ["KDyS₂'s bare levels, and so the dipole, are those of its partly filled plane, and may be far from a real surface's. So may the line-up, where the crystals hardly bond.", "The Fermi level has reached r²SCAN's own valence band, whose carriers hold it back, so the barriers are less sure. The edges are read just behind the relaxed atoms."]}, "run_times": ["structure search with the learned potential PET-MAD and D3 (102 atoms): 170 s on 16 vCPUs (AMD EPYC).", "r²SCAN+rVV10 potentials and edges of a bulk crystal in our DFT code (4 atoms): 7 s on 16 vCPUs (AMD EPYC).", "HSE06 band edges of a bulk crystal in our DFT code (4 atoms): 57 s on 16 vCPUs (AMD EPYC).", "r²SCAN+rVV10 relaxation of a slab in our DFT code, 3 runs (48 to 102 atoms): 27 to 199 s each on 16 vCPUs (AMD EPYC).", "r²SCAN+rVV10 single point of a slab in our DFT code, 3 runs (48 to 102 atoms): 46 to 433 s each on 16 vCPUs (AMD EPYC, Intel Xeon)."]}